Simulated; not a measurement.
{"material": "amorphous Si₃₉Mg₃₇Sr₂₄ oxynitride with 21% N", "family": "silicate, aluminate and oxynitride glasses", "design": {"Al": 0, "Mg": 37, "Sr": 24, "La": 0, "Y": 0, "Sc": 0, "Ta": 0, "Ti": 0, "nitrogen": 21}, "nominal_atomic_percent": {"Si": 17.27, "Mg": 16.39, "Sr": 10.63, "O": 44.01, "N": 11.7}, "method": "One small cell of this glass, which a learned potential quenched from the melt. r²SCAN in the DFT code relaxed the atoms without spin, in a cell whose volume the potential had set, and HSE06 was run on the result. A gap lies between a cell's highest filled and lowest empty levels at Γ, so tail and defect states count. The formation energy is from the elements' crystals and O₂ and N₂ molecules, with no correction. The quench is many orders of magnitude faster than any real melt's, and the glass has no hydrogen or pores, so a deposited film may be denser or lighter. This composition may crystallise, unmix or lose nitrogen when it is really melted.", "check_against_measurements": "None of these values has been checked against measurements.", "atoms_in_the_cell": {"Mg": 13, "N": 10, "O": 35, "Si": 14, "Sr": 9}, "shows_crystalline_order": false, "formation_energy_ev_per_atom": -2.595, "r2scan_gap_ev": 2.947, "hse06_gap_ev": 3.811, "relaxation": {"converged": true, "steps": 7, "energy_change_ev": -0.091, "largest_force_left_ev_per_angstrom": 0.032}, "structure_from_the_learned_potential": {"cubic_cell_side_angstrom": 10.288, "positions_angstrom": {"Mg": [[1.085, 7.776, 9.082], [0.264, 7.19, 5.496], [8.533, 0.6, 9.329], [6.363, 7.785, 9.776], [3.671, 2.742, 5.49], [5.704, 5.743, 4.533], [7.216, 3.488, 0.178], [5.673, 0.411, 4.118], [9.023, 1.507, 6.617], [7.896, 9.405, 1.752], [9.817, 3.493, 1.447], [1.793, 1.923, 2.419], [6.587, 5.96, 1.771]], "N": [[1.122, 1.7, 0.375], [6.428, 9.021, 5.013], [8.859, 8.962, 3.506], [2.634, 6.143, 9.418], [1.761, 9.225, 0.039], [10.249, 3.154, 6.088], [0.943, 10.273, 2.53], [0.274, 3.034, 3.249], [5.715, 2.515, 1.172], [1.074, 3.827, 8.651]], "O": [[1.055, 8.857, 4.795], [4.282, 8.313, 9.994], [9.035, 2.727, 9.934], [9.977, 0.806, 4.926], [4.314, 7.077, 4.858], [0.072, 8.5, 7.591], [10.256, 6.283, 9.624], [7.37, 7.656, 1.116], [6.666, 3.903, 8.606], [8.615, 7.74, 5.936], [8.211, 10.086, 7.482], [6.171, 4.757, 6.164], [6.595, 0.327, 9.973], [7.311, 6.652, 3.887], [8.167, 4.675, 1.53], [9.404, 9.933, 0.495], [0.186, 6.177, 3.836], [4.798, 8.25, 7.148], [1.054, 4.669, 0.983], [4.089, 0.346, 0.852], [5.291, 6.066, 0.058], [3.287, 6.814, 1.766], [4.021, 9.817, 5.094], [6.267, 0.08, 2.299], [3.336, 3.135, 2.181], [2.54, 4.295, 6.166], [4.733, 2.694, 7.181], [3.486, 0.323, 8.634], [2.098, 1.769, 4.875], [0.418, 5.74, 6.824], [5.028, 2.289, 3.996], [7.796, 7.671, 8.412], [5.433, 4.678, 2.929], [10.25, 1.266, 8.211], [7.243, 2.265, 6.552]], "Si": [[1.229, 5.226, 9.764], [0.544, 2.31, 4.72], [8.731, 8.546, 7.416], [4.911, 8.466, 5.543], [1.035, 4.231, 6.85], [0.021, 9.767, 3.87], [3.796, 6.743, 0.243], [4.93, 3.146, 2.573], [6.228, 3.394, 7.113], [3.334, 9.697, 9.956], [0.695, 0.046, 0.831], [5.706, 0.834, 0.984], [0.293, 2.385, 9.337], [7.76, 8.133, 4.509]], "Sr": [[2.182, 5.074, 3.168], [2.919, 8.777, 3.083], [8.598, 5.408, 8.108], [4.105, 5.922, 7.328], [1.822, 10.254, 6.717], [5.732, 0.265, 7.507], [8.776, 4.568, 4.253], [3.506, 2.7, 9.801], [9.6, 6.863, 1.698]]}}, "structure_relaxed_by_dft": {"cubic_cell_side_angstrom": 10.288, "positions_angstrom": {"Mg": [[1.051, 7.79, 9.109], [0.269, 7.173, 5.451], [8.544, 0.584, 9.331], [6.348, 7.76, 9.757], [3.685, 2.735, 5.516], [5.709, 5.746, 4.529], [7.218, 3.502, 0.17], [5.684, 0.413, 4.118], [9.022, 1.497, 6.611], [7.881, 9.396, 1.744], [9.802, 3.504, 1.454], [1.767, 1.949, 2.389], [6.559, 5.965, 1.771]], "N": [[1.132, 1.695, 0.357], [6.431, 9.02, 5.015], [8.866, 8.947, 3.482], [2.619, 6.161, 9.416], [1.774, 9.216, 0.075], [10.261, 3.169, 6.069], [0.945, 10.285, 2.529], [0.242, 3.017, 3.248], [5.728, 2.531, 1.182], [1.048, 3.834, 8.642]], "O": [[1.056, 8.854, 4.784], [4.285, 8.319, 9.979], [9.036, 2.712, 9.949], [9.996, 0.792, 4.94], [4.317, 7.08, 4.889], [0.059, 8.508, 7.608], [10.252, 6.269, 9.633], [7.314, 7.664, 1.113], [6.679, 3.928, 8.595], [8.635, 7.738, 5.923], [8.193, 10.072, 7.479], [6.158, 4.729, 6.146], [6.598, 0.371, 9.962], [7.316, 6.654, 3.88], [8.142, 4.695, 1.509], [9.41, 9.922, 0.502], [0.189, 6.159, 3.806], [4.846, 8.226, 7.175], [1.069, 4.656, 0.978], [4.097, 0.366, 0.838], [5.273, 6.062, 0.03], [3.311, 6.825, 1.768], [4.032, 9.814, 5.155], [6.263, 0.08, 2.29], [3.336, 3.113, 2.173], [2.576, 4.288, 6.204], [4.739, 2.694, 7.217], [3.48, 0.309, 8.622], [2.108, 1.794, 4.878], [0.443, 5.741, 6.789], [5.031, 2.287, 4.001], [7.797, 7.66, 8.405], [5.388, 4.688, 2.929], [10.229, 1.262, 8.206], [7.239, 2.252, 6.572]], "Si": [[1.228, 5.222, 9.766], [0.547, 2.303, 4.713], [8.724, 8.54, 7.408], [4.921, 8.462, 5.571], [1.055, 4.23, 6.843], [0.016, 9.765, 3.861], [3.791, 6.752, 0.241], [4.922, 3.146, 2.582], [6.23, 3.391, 7.117], [3.333, 9.7, 9.96], [0.697, 0.049, 0.831], [5.717, 0.852, 0.982], [0.285, 2.379, 9.33], [7.765, 8.135, 4.502]], "Sr": [[2.187, 5.091, 3.159], [2.939, 8.806, 3.071], [8.633, 5.403, 8.091], [4.147, 5.906, 7.373], [1.807, 10.26, 6.69], [5.727, 0.273, 7.526], [8.802, 4.562, 4.277], [3.485, 2.7, 9.85], [9.561, 6.865, 1.696]]}}, "run_times": ["a learned potential's quench at 7 K/ps in LAMMPS, 4 melts to a run, 4 runs (395 to 404 atoms): 3,523 to 4,162 s each on 4 vCPUs (AMD EPYC).", "a learned potential's quench of 6 small cells in LAMMPS (81 atoms): 258 s on 4 vCPUs (AMD EPYC).", "r²SCAN relaxation, 6 runs (77 to 83 atoms): 19 to 67 s each on 16 vCPUs (AMD EPYC, Intel Xeon).", "r²SCAN single point, 6 runs (77 to 83 atoms): 6 to 13 s each on 16 vCPUs (AMD EPYC, Intel Xeon).", "HSE06 single point, 6 runs (77 to 83 atoms): 12 to 24 s each on 16 vCPUs (AMD EPYC)."]}